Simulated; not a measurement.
{"material": "amorphous Si₈₇Ta₁₃ oxide", "family": "silicate, aluminate and oxynitride glasses", "design": {"Al": 0, "Mg": 0, "Sr": 0, "La": 0, "Y": 0, "Sc": 0, "Ta": 13, "Ti": 0, "nitrogen": 0}, "nominal_atomic_percent": {"Si": 28.39, "Ta": 4.24, "O": 67.37}, "method": "One small cell of this glass, which a learned potential quenched from the melt. r²SCAN in the DFT code relaxed the atoms without spin, in a cell whose volume the potential had set, and HSE06 was run on the result. A gap lies between a cell's highest filled and lowest empty levels at Γ, so tail and defect states count. The formation energy is from the elements' crystals and O₂ and N₂ molecules, with no correction. The quench is many orders of magnitude faster than any real melt's, and the glass has no hydrogen or pores, so a deposited film may be denser or lighter. This composition may crystallise or unmix when it is really melted.", "check_against_measurements": "None of these values has been checked against measurements.", "atoms_in_the_cell": {"O": 53, "Si": 24, "Ta": 2}, "shows_crystalline_order": false, "formation_energy_ev_per_atom": -2.92, "r2scan_gap_ev": 5.153, "hse06_gap_ev": 6.388, "relaxation": {"converged": true, "steps": 8, "energy_change_ev": -0.097, "largest_force_left_ev_per_angstrom": 0.029}, "structure_from_the_learned_potential": {"cubic_cell_side_angstrom": 10.705, "positions_angstrom": {"O": [[3.391, 9.519, 5.962], [4.641, 4.611, 4.08], [3.037, 8.835, 8.453], [5.065, 10.365, 7.796], [4.062, 9.716, 3.436], [9.704, 4.637, 4.976], [10.348, 6.62, 1.067], [7.623, 0.586, 3.964], [3.031, 3.641, 10.262], [2.876, 3.678, 7.477], [7.722, 3.323, 3.616], [1.706, 7.178, 10.021], [5.537, 4.804, 10.42], [3.354, 5.662, 5.92], [7.856, 10.537, 7.256], [10.016, 6.873, 9.275], [9.805, 8.729, 7.335], [0.653, 4.706, 10.375], [4.816, 7.471, 4.825], [3.237, 8.523, 1.348], [7.507, 0.483, 1.381], [7.296, 3.549, 9.152], [2.568, 0.713, 7.7], [9.504, 6.073, 6.962], [8.391, 9.049, 5.157], [7.051, 8.683, 0.497], [10.102, 0.174, 5.703], [1.011, 2.288, 9.347], [1.212, 7.153, 7.461], [6.974, 2.984, 1.057], [5.096, 10.361, 0.943], [10.613, 3.56, 7.251], [2.75, 2.641, 3.399], [0.997, 0.673, 3.4], [3.4, 5.95, 0.708], [5.401, 7.083, 1.896], [3.12, 6.556, 3.217], [1.228, 2.542, 1.267], [7.997, 6.765, 2.231], [6.862, 8.911, 3.045], [9.987, 2.31, 3.968], [6.789, 0.153, 9.593], [9.62, 4.554, 2.408], [8.196, 5.161, 0.254], [1.261, 1.888, 5.705], [2.83, 0.509, 1.652], [3.531, 6.158, 8.403], [5.272, 2.049, 3.374], [7.949, 3.917, 6.734], [5.888, 9.806, 5.263], [6.291, 1.91, 7.485], [4.372, 3.716, 1.693], [5.391, 4.437, 7.369]], "Si": [[3.812, 9.961, 1.852], [6.5, 0.378, 8.006], [4.002, 6.076, 4.508], [9.06, 9.83, 6.41], [9.465, 4.501, 6.568], [7.212, 9.775, 4.334], [6.699, 3.474, 7.658], [3.852, 4.987, 7.313], [3.493, 10.086, 7.502], [4.222, 3.292, 3.216], [10.299, 7.231, 7.722], [2.411, 7.351, 8.563], [9.285, 3.73, 3.744], [1.454, 3.297, 10.541], [3.774, 7.063, 1.795], [6.626, 10.274, 0.378], [1.923, 1.607, 2.42], [0.186, 1.206, 4.716], [7.01, 4.118, 10.616], [0.378, 6.315, 10.366], [9.039, 5.76, 1.507], [6.842, 7.823, 1.879], [4.095, 4.548, 0.366], [4.499, 9.089, 4.868]], "Ta": [[1.542, 2.406, 7.498], [6.992, 1.873, 2.657]]}}, "structure_relaxed_by_dft": {"cubic_cell_side_angstrom": 10.705, "positions_angstrom": {"O": [[3.4, 9.465, 5.969], [4.686, 4.6, 4.073], [3.03, 8.844, 8.457], [5.054, 10.39, 7.792], [4.072, 9.67, 3.438], [9.779, 4.528, 4.994], [10.315, 6.638, 1.031], [7.557, 0.6, 4.004], [3.008, 3.685, 10.24], [2.895, 3.664, 7.459], [7.721, 3.341, 3.635], [1.676, 7.148, 9.987], [5.52, 4.82, 10.421], [3.37, 5.632, 5.893], [7.848, 10.519, 7.259], [10.001, 6.797, 9.213], [9.813, 8.735, 7.327], [0.615, 4.681, 10.407], [4.839, 7.44, 4.831], [3.202, 8.533, 1.349], [7.508, 0.511, 1.382], [7.314, 3.563, 9.18], [2.565, 0.718, 7.644], [9.515, 6.101, 6.862], [8.381, 9.029, 5.157], [7.108, 8.692, 0.51], [10.062, 0.176, 5.682], [1.032, 2.279, 9.357], [1.212, 7.171, 7.441], [6.916, 3.025, 1.09], [5.12, 10.314, 0.976], [10.657, 3.643, 7.337], [2.772, 2.629, 3.439], [1.044, 0.658, 3.436], [3.399, 5.987, 0.703], [5.403, 7.128, 1.893], [3.143, 6.539, 3.21], [1.265, 2.543, 1.294], [8.001, 6.777, 2.272], [6.852, 8.943, 3.046], [9.946, 2.238, 3.843], [6.777, 0.146, 9.606], [9.621, 4.577, 2.42], [8.165, 5.185, 0.284], [1.14, 1.959, 5.716], [2.869, 0.526, 1.664], [3.519, 6.157, 8.367], [5.274, 2.053, 3.318], [7.984, 3.919, 6.761], [5.884, 9.779, 5.282], [6.328, 1.914, 7.512], [4.302, 3.738, 1.688], [5.403, 4.43, 7.386]], "Si": [[3.82, 9.949, 1.863], [6.505, 0.374, 8.017], [4.03, 6.059, 4.489], [9.044, 9.813, 6.404], [9.501, 4.506, 6.584], [7.203, 9.776, 4.353], [6.728, 3.476, 7.683], [3.867, 4.981, 7.293], [3.49, 10.083, 7.485], [4.226, 3.303, 3.204], [10.302, 7.228, 7.682], [2.4, 7.355, 8.546], [9.293, 3.708, 3.734], [1.448, 3.291, 10.553], [3.776, 7.089, 1.797], [6.65, 10.269, 0.399], [1.951, 1.597, 2.449], [0.152, 1.2, 4.693], [6.987, 4.137, 10.636], [0.345, 6.295, 10.339], [9.027, 5.783, 1.519], [6.858, 7.847, 1.888], [4.069, 4.574, 0.359], [4.51, 9.055, 4.869]], "Ta": [[1.537, 2.418, 7.51], [7.011, 1.884, 2.662]]}}, "run_times": ["a learned potential's quench at 7 K/ps in LAMMPS, 4 melts to a run, 4 runs (398 to 402 atoms): 3,020 to 3,561 s each on 4 vCPUs (AMD EPYC, Intel Xeon).", "a learned potential's quench of 6 small cells in LAMMPS (80 atoms): 198 s on 4 vCPUs (AMD EPYC).", "r²SCAN relaxation, 6 runs (79 to 83 atoms): 23 to 68 s each on 16 vCPUs (AMD EPYC, Intel Xeon).", "r²SCAN single point, 6 runs (79 to 83 atoms): 7 to 14 s each on 16 vCPUs (AMD EPYC, Intel Xeon).", "HSE06 single point, 6 runs (79 to 83 atoms): 13 to 46 s each on 16 vCPUs (AMD EPYC, Intel Xeon)."]}